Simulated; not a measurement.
{"series": "Wet etching by HF₂⁻ with NH₄⁺, with 3 further water molecules: Si–H, with OH or SiH₃ on the centre", "what_changes": "the number of SiH₃ groups on the centre", "about": "These values are gathered from the members' own records, and the series may have further members that aren't given here. A pair of members is compared in the methods that have both. The methods disagree on it if two put it in opposite orders, each by more than any stated margin, and it's otherwise too close to tell if one is within that margin. Signs are counted likewise. A percentage is null where the mean size is within the margin. Agreement between methods doesn't show that they're right.", "quantities": [{"quantity": "the free-energy barrier at 25 °C, in kJ/mol, as the largest rise from the separate reactants, their complex or an intermediate", "methods_and_checks": ["Each cluster is a free molecule, whose name gives the bond that breaks after a dash, or as atoms 1 and 2 of its SMILES, and one step's rate isn't a film's etch rate. The functionals' values are def2-TZVPD single points by PySCF 2.15.1, in SMD water unless another continuum is named, on B3LYP-D4's structures, which a learned potential proposed, and with B3LYP-D4's vibrations. Any CCSD(T) is Psi4 1.11's DLPNO, with MP2's correction to the basis limit and ωB97M-V's solvation. The separate reactants are the cluster alone, and the etchant with its waters, each at 1 mol/L but for water, which is pure. Every method's barrier is along the path whose top is the lowest found by ωB97M-V, though it may start from a minimum beside that path, and every method's highest free energy is on that same path, which needn't be the lowest by the other methods. These calculations missed their check against measurements. ωB97M-V's barriers are 13 kJ/mol (17%) off on average for molecules in water, and order 49 of 53 clearly different pairs rightly, but its differences are about as far off as the measured ones are large. Against films' etch rates it's 27 kJ/mol (30%) off for Si, Ge and their compounds, and 44 (54%) too low for metals' oxides. It orders only 24 of 35 clear pairs of films rightly, and wrongly makes nitride faster than silica in dilute HF, and Ge slower than Si in H₂O₂.", "The etchant's parts start together, and the cost of bringing them together from a dilute bath is left out."], "members": [{"member": "Si(OH)₃–H", "note": "Associative. Its zero leaves out the coming together of HF₂⁻ and NH₄⁺ from a dilute bath, whose free energy is +11 kJ/mol by ωB97M-V at 1 mol/L, from three waters round each.", "ωB97M-V": 60.9, "PBE0-D3(BJ)": 56.7, "r²SCAN-D4": 48.4, "LC-ωPBE-D3(BJ)": 67.7, "CCSD(T)": 65.8, "ωB97M-V in C-PCM": 60.9}, {"member": "Si(SiH₃)(OH)₂–H", "note": "Associative. Its zero leaves out the coming together of HF₂⁻ and NH₄⁺ from a dilute bath, whose free energy is +11 kJ/mol by ωB97M-V at 1 mol/L, from three waters round each.", "ωB97M-V": 65.5, "PBE0-D3(BJ)": 55.4, "r²SCAN-D4": 45.8, "LC-ωPBE-D3(BJ)": 70.0, "CCSD(T)": 73.9, "ωB97M-V in C-PCM": 66.9}, {"member": "Si(SiH₃)₂(OH)–H", "note": "Associative. Its zero leaves out the coming together of HF₂⁻ and NH₄⁺ from a dilute bath, whose free energy is +11 kJ/mol by ωB97M-V at 1 mol/L, from three waters round each.", "ωB97M-V": 72.3, "PBE0-D3(BJ)": 61.4, "r²SCAN-D4": 55.6, "LC-ωPBE-D3(BJ)": 74.7, "ωB97M-V in C-PCM": 75.7}, {"member": "Si(SiH₃)₃–H", "note": "Associative. Its zero leaves out the coming together of HF₂⁻ and NH₄⁺ from a dilute bath, whose free energy is +11 kJ/mol by ωB97M-V at 1 mol/L, from three waters round each.", "ωB97M-V": 88.8, "PBE0-D3(BJ)": 87.2, "r²SCAN-D4": 82.9, "LC-ωPBE-D3(BJ)": 91.5, "ωB97M-V in C-PCM": 94.4}], "agreement": {"margin": 4.0, "all methods": {"on_each_member's_sign": {"agree": 4, "disagree": 0}, "on_each_pair's_order": {"agree": 5, "disagree": 0, "too_close_to_tell": 1}}, "PBE0-D3(BJ) against ωB97M-V": {"on_each_member's_sign": {"agree": 4, "disagree": 0}, "on_each_pair's_order": {"agree": 5, "disagree": 0, "too_close_to_tell": 1}, "mean_difference": -6.7, "mean_absolute_difference_as_percent_of_the_mean_size": 9.3, "mean_absolute_difference_in_changes_between_members_as_percent_of_their_mean_size": 37.3}, "r²SCAN-D4 against ωB97M-V": {"on_each_member's_sign": {"agree": 4, "disagree": 0}, "on_each_pair's_order": {"agree": 5, "disagree": 0, "too_close_to_tell": 1}, "mean_difference": -13.7, "mean_absolute_difference_as_percent_of_the_mean_size": 19.1, "mean_absolute_difference_in_changes_between_members_as_percent_of_their_mean_size": 50.4}, "LC-ωPBE-D3(BJ) against ωB97M-V": {"on_each_member's_sign": {"agree": 4, "disagree": 0}, "on_each_pair's_order": {"agree": 5, "disagree": 0, "too_close_to_tell": 1}, "mean_difference": 4.1, "mean_absolute_difference_as_percent_of_the_mean_size": 5.7, "mean_absolute_difference_in_changes_between_members_as_percent_of_their_mean_size": 16.6}, "ωB97M-V in C-PCM against ωB97M-V": {"on_each_member's_sign": {"agree": 4, "disagree": 0}, "on_each_pair's_order": {"agree": 6, "disagree": 0}, "mean_difference": 2.6, "mean_absolute_difference_as_percent_of_the_mean_size": 3.6, "mean_absolute_difference_in_changes_between_members_as_percent_of_their_mean_size": 20.8}, "CCSD(T) against ωB97M-V": {"on_each_member's_sign": {"agree": 2, "disagree": 0}, "on_each_pair's_order": {"agree": 1, "disagree": 0}, "mean_difference": 6.65, "mean_absolute_difference_as_percent_of_the_mean_size": 10.5, "mean_absolute_difference_in_changes_between_members_as_percent_of_their_mean_size": 76.1}}}, {"quantity": "the path's highest free energy above the separate reactants at 25 °C, in kJ/mol", "methods_and_checks": ["Each cluster is a free molecule, whose name gives the bond that breaks after a dash, or as atoms 1 and 2 of its SMILES, and one step's rate isn't a film's etch rate. The functionals' values are def2-TZVPD single points by PySCF 2.15.1, in SMD water unless another continuum is named, on B3LYP-D4's structures, which a learned potential proposed, and with B3LYP-D4's vibrations. Any CCSD(T) is Psi4 1.11's DLPNO, with MP2's correction to the basis limit and ωB97M-V's solvation. The separate reactants are the cluster alone, and the etchant with its waters, each at 1 mol/L but for water, which is pure. Every method's barrier is along the path whose top is the lowest found by ωB97M-V, though it may start from a minimum beside that path, and every method's highest free energy is on that same path, which needn't be the lowest by the other methods. These calculations missed their check against measurements. ωB97M-V's barriers are 13 kJ/mol (17%) off on average for molecules in water, and order 49 of 53 clearly different pairs rightly, but its differences are about as far off as the measured ones are large. Against films' etch rates it's 27 kJ/mol (30%) off for Si, Ge and their compounds, and 44 (54%) too low for metals' oxides. It orders only 24 of 35 clear pairs of films rightly, and wrongly makes nitride faster than silica in dilute HF, and Ge slower than Si in H₂O₂.", "The etchant's parts start together, and the cost of bringing them together from a dilute bath is left out."], "members": [{"member": "Si(OH)₃–H", "ωB97M-V": 60.9, "PBE0-D3(BJ)": 56.7, "r²SCAN-D4": 47.7, "LC-ωPBE-D3(BJ)": 67.7, "CCSD(T)": 65.8, "ωB97M-V in C-PCM": 60.9}, {"member": "Si(SiH₃)(OH)₂–H", "ωB97M-V": 65.5, "PBE0-D3(BJ)": 55.4, "r²SCAN-D4": 45.8, "LC-ωPBE-D3(BJ)": 70.0, "CCSD(T)": 73.9, "ωB97M-V in C-PCM": 66.9}, {"member": "Si(SiH₃)₂(OH)–H", "ωB97M-V": 72.3, "PBE0-D3(BJ)": 61.4, "r²SCAN-D4": 55.6, "LC-ωPBE-D3(BJ)": 74.7, "ωB97M-V in C-PCM": 75.7}, {"member": "Si(SiH₃)₃–H", "ωB97M-V": 88.8, "PBE0-D3(BJ)": 87.2, "r²SCAN-D4": 82.9, "LC-ωPBE-D3(BJ)": 91.5, "ωB97M-V in C-PCM": 94.4}], "agreement": {"margin": 4.0, "all methods": {"on_each_member's_sign": {"agree": 4, "disagree": 0}, "on_each_pair's_order": {"agree": 5, "disagree": 0, "too_close_to_tell": 1}}, "PBE0-D3(BJ) against ωB97M-V": {"on_each_member's_sign": {"agree": 4, "disagree": 0}, "on_each_pair's_order": {"agree": 5, "disagree": 0, "too_close_to_tell": 1}, "mean_difference": -6.7, "mean_absolute_difference_as_percent_of_the_mean_size": 9.3, "mean_absolute_difference_in_changes_between_members_as_percent_of_their_mean_size": 37.3}, "r²SCAN-D4 against ωB97M-V": {"on_each_member's_sign": {"agree": 4, "disagree": 0}, "on_each_pair's_order": {"agree": 5, "disagree": 0, "too_close_to_tell": 1}, "mean_difference": -13.9, "mean_absolute_difference_as_percent_of_the_mean_size": 19.3, "mean_absolute_difference_in_changes_between_members_as_percent_of_their_mean_size": 49.6}, "LC-ωPBE-D3(BJ) against ωB97M-V": {"on_each_member's_sign": {"agree": 4, "disagree": 0}, "on_each_pair's_order": {"agree": 5, "disagree": 0, "too_close_to_tell": 1}, "mean_difference": 4.1, "mean_absolute_difference_as_percent_of_the_mean_size": 5.7, "mean_absolute_difference_in_changes_between_members_as_percent_of_their_mean_size": 16.6}, "ωB97M-V in C-PCM against ωB97M-V": {"on_each_member's_sign": {"agree": 4, "disagree": 0}, "on_each_pair's_order": {"agree": 6, "disagree": 0}, "mean_difference": 2.6, "mean_absolute_difference_as_percent_of_the_mean_size": 3.6, "mean_absolute_difference_in_changes_between_members_as_percent_of_their_mean_size": 20.8}, "CCSD(T) against ωB97M-V": {"on_each_member's_sign": {"agree": 2, "disagree": 0}, "on_each_pair's_order": {"agree": 1, "disagree": 0}, "mean_difference": 6.65, "mean_absolute_difference_as_percent_of_the_mean_size": 10.5, "mean_absolute_difference_in_changes_between_members_as_percent_of_their_mean_size": 76.1}}}]}